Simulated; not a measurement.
{"series": "The 180° wall on (010), with the tetragonal pattern reversed and the polar layers in register, which is locally Pbca, moving so that each oxygen stays within its own tetrahedron of cations, in crystals of the fluorite family on their own lattices", "what_changes": "the crystal", "about": "These values are gathered from the members' own records, and the series may have further members that aren't given here. A pair of members is compared in the methods that have both. The methods disagree on it if two put it in opposite orders, each by more than any stated margin, and it's otherwise too close to tell if one is within that margin. Signs are counted likewise. A percentage is null where the mean size is within the margin. Agreement between methods doesn't show that they're right.", "quantities": [{"quantity": "the wall's energy, in mJ/m²", "methods_and_checks": ["Plane-wave PAW DFT at 0 K in the DFT code. r²SCAN+rVV10, r²SCAN and PBEsol each have their own structures, and the LDA and HSE06 are single points on the first's, scaled to their own lattices. No directly measured wall energy was found to check these against."], "members": [{"member": "HfO₂", "r²SCAN+rVV10": -38.5, "r²SCAN": -27.4, "PBEsol": -31.4, "LDA": -39.1, "HSE06": -20.8}, {"member": "Hf₀.₅Zr₀.₅O₂ (ordered, in planes that alternate along a)", "r²SCAN+rVV10": -30.5, "r²SCAN": -19.1, "PBEsol": -24.0, "LDA": -32.0, "HSE06": -12.0}, {"member": "Hf₀.₅Zr₀.₅O₂ (ordered, in planes that alternate along b)", "r²SCAN+rVV10": -30.2, "r²SCAN": -18.9, "PBEsol": -23.8, "LDA": -31.4, "HSE06": -12.7}, {"member": "Hf₀.₅Zr₀.₅O₂ (ordered, in planes that alternate along c)", "r²SCAN+rVV10": -30.5, "r²SCAN": -19.1, "PBEsol": -24.1, "LDA": -32.0, "HSE06": -12.2}, {"member": "ZrO₂", "r²SCAN+rVV10": -22.6, "r²SCAN": -10.8, "PBEsol": -16.9, "LDA": -25.4, "HSE06": -3.9}], "agreement": {"margin": 2.0, "all methods": {"on_each_member's_sign": {"agree": 5, "disagree": 0}, "on_each_pair's_order": {"agree": 7, "disagree": 0, "too_close_to_tell": 3}}, "r²SCAN against r²SCAN+rVV10": {"on_each_member's_sign": {"agree": 5, "disagree": 0}, "on_each_pair's_order": {"agree": 7, "disagree": 0, "too_close_to_tell": 3}, "mean_difference": 11.4, "mean_absolute_difference_as_percent_of_the_mean_size": 37.4, "mean_absolute_difference_in_changes_between_members_as_percent_of_their_mean_size": 4.7}, "PBEsol against r²SCAN+rVV10": {"on_each_member's_sign": {"agree": 5, "disagree": 0}, "on_each_pair's_order": {"agree": 7, "disagree": 0, "too_close_to_tell": 3}, "mean_difference": 6.42, "mean_absolute_difference_as_percent_of_the_mean_size": 21.1, "mean_absolute_difference_in_changes_between_members_as_percent_of_their_mean_size": 9.0}, "LDA against r²SCAN+rVV10": {"on_each_member's_sign": {"agree": 5, "disagree": 0}, "on_each_pair's_order": {"agree": 7, "disagree": 0, "too_close_to_tell": 3}, "mean_difference": -1.52, "mean_absolute_difference_as_percent_of_the_mean_size": 5.0, "mean_absolute_difference_in_changes_between_members_as_percent_of_their_mean_size": 14.6}, "HSE06 against r²SCAN+rVV10": {"on_each_member's_sign": {"agree": 5, "disagree": 0}, "on_each_pair's_order": {"agree": 7, "disagree": 0, "too_close_to_tell": 3}, "mean_difference": 18.1, "mean_absolute_difference_as_percent_of_the_mean_size": 59.6, "mean_absolute_difference_in_changes_between_members_as_percent_of_their_mean_size": 10.0}}}, {"quantity": "the barrier to one step of the whole wall, in mJ/m²", "methods_and_checks": ["Plane-wave PAW DFT at 0 K in the DFT code. r²SCAN+rVV10, r²SCAN and PBEsol each have their own structures, and the LDA and HSE06 are single points on the first's, scaled to their own lattices. These barriers are for a periodic cell, and none has been checked against a measurement. In AlN eight defects' effects on one changed by 100% of their mean size, on average, in a cell of twice the area."], "members": [{"member": "HfO₂", "note": "In PBEsol: The band passes a form that lies at least 26 meV below both its ends (3% of its height), which the values leave out. The barrier counts from the wall's own form, and a band can pass a monoclinic layer that lies lower than its images show.", "r²SCAN+rVV10": 607.5, "r²SCAN": 585.8, "PBEsol": 571.3, "LDA": 576.7, "HSE06": 546.4}, {"member": "Hf₀.₅Zr₀.₅O₂ (ordered, in planes that alternate along a)", "note": "The barrier counts from the wall's own form, and a band can pass a monoclinic layer that lies lower than its images show.", "r²SCAN+rVV10": 562.1, "r²SCAN": 527.8, "PBEsol": 514.6, "LDA": 524.6, "HSE06": 515.0}, {"member": "Hf₀.₅Zr₀.₅O₂ (ordered, in planes that alternate along b)", "note": "In PBEsol: The band passes a form that lies at least 46 meV below both its ends (5% of its height), which the values leave out. The barrier counts from the wall's own form, and a band can pass a monoclinic layer that lies lower than its images show.", "r²SCAN+rVV10": 633.9, "r²SCAN": 595.4, "PBEsol": 578.3, "LDA": 591.5, "HSE06": 567.7}, {"member": "Hf₀.₅Zr₀.₅O₂ (ordered, in planes that alternate along c)", "note": "The barrier counts from the wall's own form, and a band can pass a monoclinic layer that lies lower than its images show.", "r²SCAN+rVV10": 561.8, "r²SCAN": 527.2, "PBEsol": 514.7, "LDA": 523.6, "HSE06": 516.9}, {"member": "ZrO₂", "note": "The barrier counts from the wall's own form, and a band can pass a monoclinic layer that lies lower than its images show.", "r²SCAN+rVV10": 487.0, "r²SCAN": 470.1, "PBEsol": 457.5, "LDA": 450.1, "HSE06": 447.6}], "agreement": {"margin": 2.0, "all methods": {"on_each_member's_sign": {"agree": 5, "disagree": 0}, "on_each_pair's_order": {"agree": 9, "disagree": 0, "too_close_to_tell": 1}}, "r²SCAN against r²SCAN+rVV10": {"on_each_member's_sign": {"agree": 5, "disagree": 0}, "on_each_pair's_order": {"agree": 9, "disagree": 0, "too_close_to_tell": 1}, "mean_difference": -29.2, "mean_absolute_difference_as_percent_of_the_mean_size": 5.1, "mean_absolute_difference_in_changes_between_members_as_percent_of_their_mean_size": 16.5}, "PBEsol against r²SCAN+rVV10": {"on_each_member's_sign": {"agree": 5, "disagree": 0}, "on_each_pair's_order": {"agree": 9, "disagree": 0, "too_close_to_tell": 1}, "mean_difference": -43.2, "mean_absolute_difference_as_percent_of_the_mean_size": 7.6, "mean_absolute_difference_in_changes_between_members_as_percent_of_their_mean_size": 18.7}, "LDA against r²SCAN+rVV10": {"on_each_member's_sign": {"agree": 5, "disagree": 0}, "on_each_pair's_order": {"agree": 9, "disagree": 0, "too_close_to_tell": 1}, "mean_difference": -37.2, "mean_absolute_difference_as_percent_of_the_mean_size": 6.5, "mean_absolute_difference_in_changes_between_members_as_percent_of_their_mean_size": 7.2}, "HSE06 against r²SCAN+rVV10": {"on_each_member's_sign": {"agree": 5, "disagree": 0}, "on_each_pair's_order": {"agree": 9, "disagree": 0, "too_close_to_tell": 1}, "mean_difference": -51.7, "mean_absolute_difference_as_percent_of_the_mean_size": 9.1, "mean_absolute_difference_in_changes_between_members_as_percent_of_their_mean_size": 20.6}}}]}